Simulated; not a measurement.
{"material": "amorphous Si₅₀Mg₄₀Ti₁₀ oxynitride with 22% N", "family": "silicate, aluminate and oxynitride glasses", "design": {"Al": 0, "Mg": 40, "Sr": 0, "La": 0, "Y": 0, "Sc": 0, "Ta": 0, "Ti": 10, "nitrogen": 22}, "nominal_atomic_percent": {"Si": 20.48, "Mg": 16.38, "Ti": 4.1, "O": 46.05, "N": 12.99}, "method": "One small cell of this glass, which a learned potential quenched from the melt. r²SCAN in the DFT code relaxed the atoms without spin, in a cell whose volume the potential had set, and HSE06 was run on the result. A gap lies between a cell's highest filled and lowest empty levels at Γ, so tail and defect states count. The formation energy is from the elements' crystals and O₂ and N₂ molecules, with no correction. The quench is many orders of magnitude faster than any real melt's, and the glass has no hydrogen or pores, so a deposited film may be denser or lighter. This composition may crystallise, unmix or lose nitrogen when it is really melted.", "check_against_measurements": "None of these values has been checked against measurements.", "atoms_in_the_cell": {"Mg": 13, "N": 10, "O": 36, "Si": 16, "Ti": 3}, "shows_crystalline_order": false, "formation_energy_ev_per_atom": -2.504, "r2scan_gap_ev": 2.805, "hse06_gap_ev": 4.013, "relaxation": {"converged": true, "steps": 8, "energy_change_ev": -0.134, "largest_force_left_ev_per_angstrom": 0.026}, "structure_from_the_learned_potential": {"cubic_cell_side_angstrom": 9.876, "positions_angstrom": {"Mg": [[8.355, 4.246, 4.963], [0.94, 7.03, 9.863], [2.639, 2.181, 1.707], [6.43, 4.007, 7.767], [0.929, 1.358, 8.572], [7.595, 6.558, 3.154], [3.476, 3.198, 6.749], [0.715, 1.934, 3.716], [0.174, 4.277, 8.78], [8.514, 9.197, 9.104], [6.08, 1.378, 5.246], [5.766, 3.047, 2.299], [8.468, 6.547, 7.451]], "N": [[7.365, 7.68, 6.069], [9.814, 5.308, 0.73], [7.486, 3.521, 1.238], [3.46, 8.931, 5.002], [4.46, 4.025, 3.548], [9.81, 2.492, 5.478], [4.708, 7.466, 0.304], [4.483, 7.557, 7.251], [7.02, 7.832, 8.661], [1.408, 3.538, 2.646]], "O": [[7.154, 6.198, 1.1], [6.527, 1.386, 3.228], [4.125, 1.65, 5.658], [0.115, 7.71, 8.057], [9.546, 0.654, 2.596], [2.505, 1.167, 3.453], [2.526, 6.268, 8.969], [3.879, 1.83, 8.187], [9.067, 0.692, 7.611], [4.396, 2.522, 0.899], [0.064, 8.666, 5.59], [7.977, 5.033, 8.775], [1.648, 8.812, 2.658], [1.933, 9.645, 7.352], [5.013, 0.18, 9.836], [8.148, 8.432, 3.601], [5.366, 5.577, 8.865], [7.354, 2.677, 6.327], [6.501, 8.732, 1.741], [7.817, 0.751, 0.615], [1.476, 3.197, 7.673], [4.122, 9.286, 2.37], [1.539, 0.873, 0.642], [9.113, 5.222, 3.354], [2.015, 7.126, 6.307], [9.591, 4.922, 6.598], [1.778, 6.001, 2.768], [7.981, 0.45, 5.29], [2.16, 4.132, 5.44], [6.383, 2.341, 8.989], [5.076, 4.287, 6.334], [4.094, 6.216, 4.817], [9.843, 8.645, 0.645], [5.7, 9.772, 6.823], [6.711, 5.262, 4.443], [9.219, 2.599, 9.257]], "Si": [[8.353, 8.702, 5.198], [0.803, 3.727, 6.254], [4.033, 6.696, 8.773], [8.62, 1.593, 6.331], [0.725, 9.69, 1.615], [7.809, 2.304, 0.112], [5.173, 4.917, 4.828], [8.137, 4.925, 0.579], [3.532, 7.412, 5.783], [6.183, 8.211, 7.183], [6.233, 6.79, 9.726], [0.515, 4.995, 2.336], [4.877, 1.734, 9.445], [5.02, 8.913, 1.108], [2.932, 9.48, 3.455], [1.041, 8.326, 6.853]], "Ti": [[7.625, 0.166, 2.481], [2.697, 4.597, 3.649], [3.79, 0.223, 6.614]]}}, "structure_relaxed_by_dft": {"cubic_cell_side_angstrom": 9.876, "positions_angstrom": {"Mg": [[8.358, 4.214, 4.955], [0.935, 7.052, 0.001], [2.678, 2.145, 1.737], [6.424, 3.981, 7.762], [0.939, 1.352, 8.584], [7.605, 6.522, 3.169], [3.458, 3.173, 6.738], [0.716, 1.936, 3.711], [0.157, 4.283, 8.749], [8.516, 9.202, 9.099], [6.091, 1.343, 5.259], [5.747, 3.069, 2.278], [8.46, 6.566, 7.478]], "N": [[7.362, 7.692, 6.09], [9.805, 5.319, 0.711], [7.485, 3.531, 1.242], [3.475, 8.918, 4.996], [4.443, 4.012, 3.546], [9.781, 2.508, 5.452], [4.692, 7.489, 0.345], [4.478, 7.584, 7.268], [7.019, 7.83, 8.673], [1.419, 3.552, 2.627]], "O": [[7.149, 6.195, 1.11], [6.556, 1.368, 3.214], [4.111, 1.598, 5.651], [0.113, 7.718, 8.059], [9.553, 0.648, 2.597], [2.487, 1.171, 3.483], [2.518, 6.299, 8.986], [3.892, 1.846, 8.182], [9.082, 0.697, 7.599], [4.406, 2.522, 0.893], [0.061, 8.634, 5.584], [7.957, 5.018, 8.762], [1.684, 8.808, 2.625], [1.938, 9.634, 7.348], [5.024, 0.183, 9.804], [8.142, 8.396, 3.595], [5.345, 5.618, 8.883], [7.34, 2.649, 6.32], [6.506, 8.746, 1.738], [7.806, 0.761, 0.62], [1.476, 3.171, 7.663], [4.135, 9.421, 2.357], [1.536, 0.888, 0.651], [9.127, 5.204, 3.35], [2.017, 7.119, 6.303], [9.593, 4.889, 6.641], [1.776, 6.013, 2.739], [7.979, 0.436, 5.268], [2.137, 4.132, 5.428], [6.4, 2.346, 8.991], [5.067, 4.264, 6.332], [4.111, 6.216, 4.84], [9.829, 8.655, 0.661], [5.729, 9.787, 6.822], [6.709, 5.236, 4.465], [9.222, 2.601, 9.259]], "Si": [[8.355, 8.686, 5.189], [0.797, 3.707, 6.253], [4.021, 6.733, 8.796], [8.621, 1.578, 6.314], [0.738, 9.696, 1.615], [7.822, 2.314, 0.126], [5.158, 4.895, 4.819], [8.127, 4.929, 0.563], [3.534, 7.404, 5.794], [6.181, 8.218, 7.198], [6.212, 6.821, 9.764], [0.519, 5.007, 2.313], [4.891, 1.745, 9.438], [5.02, 8.956, 1.112], [2.936, 9.498, 3.455], [1.042, 8.319, 6.851]], "Ti": [[7.643, 0.152, 2.475], [2.666, 4.61, 3.629], [3.819, 0.189, 6.616]]}}, "run_times": ["a learned potential's quench at 7 K/ps in LAMMPS, 4 melts to a run, 4 runs (400 to 401 atoms): 3,763 to 5,014 s each on 4 vCPUs (AMD EPYC).", "a learned potential's quench of 6 small cells in LAMMPS (78 atoms): 270 s on 4 vCPUs (AMD EPYC).", "r²SCAN relaxation, 6 runs (76 to 78 atoms): 24 to 84 s each on 16 vCPUs (AMD EPYC, Intel Xeon).", "r²SCAN single point, 6 runs (76 to 78 atoms): 5 to 20 s each on 16 vCPUs (AMD EPYC, Intel Xeon).", "HSE06 single point, 6 runs (76 to 78 atoms): 23 to 41 s each on 16 vCPUs (AMD EPYC, Intel Xeon)."]}